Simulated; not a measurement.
{"material": "P6₃/mmc BaAgP(10-12) on F-43m NbRuSb(110)", "family": "junctions of semiconductors and insulators", "design": {"substrate": "NbRuSb", "film": "BaAgP", "fit": 1}, "method": "One abrupt interface between two stoichiometric slabs in vacuum, at 0 K, with the film strained to the substrate. Indices are on the axes of each space group's standard setting. Each crystal was relaxed beforehand in r²SCAN+rVV10 in VASP. The learned potential PET-MAD ranked its faces and endings, and with D3 chose the arrangement, and but for magnetic metals and some other magnets set the film's thinning and inner displacements and each slab's far face, which DFT holds as they are. r²SCAN+rVV10 in our DFT code (PAW, 480 eV, dipole correction) relaxed up to 6 Å on each side of the interface, and the same atoms of each slab alone, for up to three pairs of endings. The values are those of the pair with the highest work of separation less the cost of its two cuts, which is the potential's less what the bare slabs gain in DFT. Band edges are those of the unstrained bulk crystals in HSE06, plus any spin–orbit shift from r²SCAN in VASP, lined up by the atoms' potentials in each slab's middle, and followed to the interface along any field there.", "check_against_measurements": {"summary": "The valence offsets were compared with published measurements on 103 pairs, whatever face was measured, and the conduction offsets on 40, many of them derived from measured gaps. They were 0.91 and 0.93 eV off (root mean square). Half of the valence offsets were within 0.38 eV, but 19 missed by over 1 eV, and the worst by 3.9 eV. Sorted afterwards, those with a face that is said to be made neutral by a partly filled plane, or with a warning of a field, did no better than predicting no change, and those with a gap of over 6 eV were about 1.2 eV off. The work and the dipole are unchecked. About a fifth of the library was added after this comparison: most of its magnets, ordered alloys and semimetals, every crystal of over 24 atoms, and those with Pr, Nd or a noble gas.", "properties": {"valence offset": {"bar": "missed, with a mean error in a change of 0.92 eV, against a bar of 0.35 and 1.76 for predicting no change", "least_change_taken_as_resolved": "0.95 eV"}, "conduction offset": {"bar": "missed, with a mean error in a change of 0.70 eV, against a bar of 0.35 and 1.42 for predicting no change", "least_change_taken_as_resolved": "0.95 eV"}}}, "known_limit": "Our DFT code often warns that a k-mesh, which is shifted off Γ, lacks the crystal's symmetry. For 107 bulk crystals with that warning, the HSE06 gaps were within 0.1 eV of VASP's. Its effect on the slabs is untested.", "warnings": ["Nothing tests how far the two crystals would react in time, or whether this interface could be grown. Other faces, endings or oxygen contents can give very different values."], "caution": "Some of these results are doubtful; see the notes after them.", "substrate": {"formula": "NbRuSb", "space_group": "F-43m", "lattice_lengths_A": [6.15, 6.15, 6.15], "face": "(110)", "cells_in_the_ending": 1, "outer_planes_before_relaxing": "NbRuSb, NbRuSb at 2.2 Å", "on_the_relaxed_bare_face": "each element's outermost atom lies at a depth of 0.0 Å for Sb, 0.4 Å for Ru and 0.4 Å for Nb", "hse06_gap_eV": 0.99, "r2scan_rvv10_gap_without_spin_orbit_coupling_eV": 0.56, "spin_orbit_coupling_included": true, "bare_ionisation_energy_eV": 4.67, "bare_electron_affinity_eV": 3.67}, "film": {"formula": "BaAgP", "space_group": "P6_3/mmc", "lattice_lengths_A": [4.484, 4.484, 8.865], "face": "(10-12)", "cells_in_the_ending": 1, "outer_planes_before_relaxing": "AgP, Ba₂ at 0.5 Å, AgP at 1.0 Å, AgP at 2.9 Å", "on_the_relaxed_bare_face": "each element's outermost atom lies at a depth of 0.0 Å for Ag, 0.1 Å for P and 0.1 Å for Ba", "note": "The lattice lengths are the unstrained crystal's, and the bare levels the strained film's.", "hse06_gap_eV": 0.73, "r2scan_rvv10_gap_without_spin_orbit_coupling_eV": 0.39, "spin_orbit_coupling_included": true, "bare_ionisation_energy_eV": 3.19, "bare_electron_affinity_eV": 2.46}, "fit": "1 cell of BaAgP(10-12) on 2 of NbRuSb(110), with [1-210] along [1-10], in 53.5 Å² and 114 atoms; the film is strained by +4.4% and −3.0% in the plane and −0.3% along its normal", "values": {"valence_offset_eV": 0.29, "conduction_offset_eV": 0.03, "work_of_separation_J_per_m2": 1.92, "shortest_distance_across_A": 2.57, "interface_dipole_eV": -1.19, "alignment": "between types I and II, as the two conduction edges are nearly level"}, "standard_errors": {}, "definitions": {"valence_offset_eV": "The film's valence edge less the substrate's.", "conduction_offset_eV": "The film's conduction edge less the substrate's.", "work_of_separation_J_per_m2": "The energy to part the interface into two relaxed slabs, with the film still strained.", "shortest_distance_across_A": "The shortest distance between an atom of the substrate and one of the film.", "interface_dipole_eV": "How far joining raises the film's levels against the substrate's, from where a common vacuum level puts them."}, "search": ["the learned potential PET-MAD, with D3's dispersion, relaxed 32 placings, and has a work of separation of 2.06 J/m² for this one", "NbRuSb ends, before relaxing and in one cell of its face, in NbRuSb, NbRuSb at 2.2 Å", "BaAgP ends, before relaxing and in one cell of its face, in AgP, Ba₂ at 0.5 Å, AgP at 1.0 Å, AgP at 2.9 Å"], "other_endings": [], "bonding": "shortest distance across 2.57 Å (P–Nb, the film's atom first); contacts within 1.17 times their covalent radii and 0.7 Å of both atoms' shortest: P–Nb 3.7 per nm² at 2.57–3.07 Å, P–Sb 1.9 per nm² at 2.74 Å, Ag–Ru 3.7 per nm² at 2.77–2.95 Å, Ag–Nb 7.5 per nm² at 2.93 Å, Ba–Ru 1.9 per nm² at 3.07 Å, Ba–Sb 1.9 per nm² at 3.22 Å", "structure": {"cell_A": [[4.349, 0.0, 0.0], [0.0, 12.3, 0.0], [0.0, 0.0, 60.48]], "symbols": "Nb Ru Sb Nb Ru Sb Nb Ru Sb Nb Ru Sb Nb Ru Sb Nb Ru Sb Nb Ru Sb Nb Ru Sb Nb Ru Sb Nb Ru Sb Nb Ru Sb Nb Ru Sb Nb Ru Sb Nb Ru Sb Nb Ru Sb Nb Ru Sb Nb Ru Sb Nb Ru Sb Nb Ru Sb Nb Ru Sb Nb Ru Sb Nb Ru Sb Ag P Ba Ba Ag P Ag P Ba Ba Ag P Ag P Ba Ba Ag P Ag P Ba Ba Ag P Ag P Ba Ba Ag P Ag P Ba Ba Ag P Ag P Ba Ba Ag P Ag P Ba Ba Ag P", "substrate_atoms": 66, "positions_from_the_learned_potential_A": [[4.35, 0.06, 7.91], [2.18, 1.54, 7.93], [4.35, 3.19, 7.62], [2.17, 3.06, 9.88], [0.0, 4.67, 9.94], [2.17, 12.29, 10.01], [0.0, 0.01, 12.14], [2.17, 1.54, 12.14], [4.35, 3.08, 12.1], [2.17, 3.07, 14.29], [0.0, 4.61, 14.29], [2.17, 0.0, 14.29], [0.0, 0.0, 16.46], [2.17, 1.54, 16.46], [0.0, 3.07, 16.46], [2.17, 3.07, 18.64], [0.0, 4.61, 18.64], [2.17, 0.0, 18.64], [0.0, 0.0, 20.81], [2.17, 1.54, 20.81], [0.0, 3.07, 20.81], [2.17, 3.07, 22.99], [0.0, 4.61, 22.99], [2.17, 0.0, 22.99], [4.35, 12.29, 25.17], [2.17, 1.51, 25.15], [0.0, 3.06, 25.13], [2.17, 3.1, 27.28], [4.35, 4.65, 27.25], [2.17, 12.29, 27.33], [4.35, 0.12, 29.5], [2.17, 1.57, 29.38], [4.35, 3.16, 29.38], [4.35, 6.2, 7.91], [2.18, 7.69, 7.93], [4.35, 9.34, 7.62], [2.17, 9.21, 9.88], [0.0, 10.82, 9.94], [2.17, 6.14, 10.01], [0.0, 6.16, 12.14], [2.17, 7.69, 12.14], [4.35, 9.23, 12.1], [2.17, 9.22, 14.29], [0.0, 10.76, 14.29], [2.17, 6.15, 14.29], [0.0, 6.15, 16.46], [2.17, 7.69, 16.46], [0.0, 9.22, 16.46], [2.17, 9.22, 18.64], [0.0, 10.76, 18.64], [2.17, 6.15, 18.64], [0.0, 6.15, 20.81], [2.17, 7.69, 20.81], [0.0, 9.22, 20.81], [2.17, 9.22, 22.99], [0.0, 10.76, 22.99], [2.17, 6.15, 22.99], [4.35, 6.17, 25.14], [2.18, 7.71, 25.14], [0.0, 9.24, 25.18], [2.17, 9.22, 27.35], [4.34, 10.77, 27.38], [2.18, 6.13, 27.29], [0.0, 6.11, 29.55], [2.17, 7.6, 29.38], [4.35, 9.12, 29.47], [0.01, 5.89, 52.86], [2.18, 0.13, 52.83], [0.0, 2.43, 52.75], [2.17, 8.96, 52.51], [0.0, 11.45, 52.17], [2.18, 5.34, 52.11], [2.18, 3.44, 50.23], [0.0, 9.53, 50.24], [2.17, 12.26, 49.65], [0.0, 6.09, 49.62], [2.18, 8.71, 49.18], [0.0, 2.62, 49.2], [0.0, 0.85, 47.24], [2.18, 7.03, 47.25], [0.0, 9.63, 46.75], [2.18, 3.48, 46.75], [0.0, 6.11, 46.27], [2.18, 12.24, 46.26], [2.18, 10.48, 44.32], [0.0, 4.36, 44.34], [2.18, 6.96, 43.84], [0.0, 0.81, 43.84], [2.18, 3.44, 43.36], [0.0, 9.57, 43.35], [0.0, 7.81, 41.41], [2.18, 1.69, 41.42], [0.0, 4.29, 40.93], [2.18, 10.44, 40.93], [0.0, 0.77, 40.44], [2.18, 6.9, 40.43], [2.18, 5.14, 38.5], [0.0, 11.32, 38.51], [2.18, 1.62, 38.01], [0.0, 7.77, 38.01], [2.18, 10.4, 37.53], [0.0, 4.23, 37.52], [0.01, 2.46, 35.7], [2.17, 8.65, 35.6], [0.01, 11.31, 35.0], [2.17, 5.08, 35.06], [4.35, 7.69, 34.63], [2.18, 1.53, 34.69], [2.17, 12.15, 31.58], [4.35, 5.82, 32.63], [2.17, 8.65, 32.32], [0.01, 2.46, 32.48], [2.17, 5.56, 31.38], [0.0, 11.03, 31.66]], "relaxed_positions_A": [[4.35, 0.06, 7.91], [2.18, 1.54, 7.93], [4.35, 3.19, 7.62], [2.17, 3.06, 9.88], [0.0, 4.67, 9.94], [2.17, 12.29, 10.01], [0.0, 0.01, 12.14], [2.17, 1.54, 12.14], [4.35, 3.08, 12.1], [2.17, 3.07, 14.29], [0.0, 4.61, 14.29], [2.17, 0.0, 14.29], [0.0, 0.0, 16.46], [2.17, 1.54, 16.46], [0.0, 3.07, 16.46], [2.17, 3.07, 18.64], [0.0, 4.61, 18.64], [2.17, 0.0, 18.64], [0.0, 0.0, 20.81], [2.17, 1.54, 20.81], [0.0, 3.07, 20.81], [2.17, 3.07, 22.99], [0.0, 4.61, 22.99], [2.17, 0.0, 22.99], [4.35, 12.29, 25.18], [2.17, 1.52, 25.17], [-0.0, 3.07, 25.14], [2.17, 3.1, 27.29], [4.35, 4.67, 27.27], [2.17, 12.3, 27.37], [4.35, 0.1, 29.56], [2.17, 1.59, 29.44], [4.35, 3.14, 29.37], [4.35, 6.2, 7.91], [2.18, 7.69, 7.93], [4.35, 9.34, 7.62], [2.17, 9.21, 9.88], [0.0, 10.82, 9.94], [2.17, 6.14, 10.01], [0.0, 6.16, 12.14], [2.17, 7.69, 12.14], [4.35, 9.23, 12.1], [2.17, 9.22, 14.29], [0.0, 10.76, 14.29], [2.17, 6.15, 14.29], [0.0, 6.15, 16.46], [2.17, 7.69, 16.46], [0.0, 9.22, 16.46], [2.17, 9.22, 18.64], [0.0, 10.76, 18.64], [2.17, 6.15, 18.64], [0.0, 6.15, 20.81], [2.17, 7.69, 20.81], [0.0, 9.22, 20.81], [2.17, 9.22, 22.99], [0.0, 10.76, 22.99], [2.17, 6.15, 22.99], [4.35, 6.18, 25.13], [2.17, 7.72, 25.15], [0.0, 9.25, 25.18], [2.17, 9.22, 27.38], [4.35, 10.76, 27.39], [2.17, 6.14, 27.28], [0.0, 6.09, 29.52], [2.17, 7.62, 29.39], [4.35, 9.16, 29.51], [0.01, 5.82, 52.87], [2.17, 0.06, 52.84], [0.0, 2.36, 52.76], [2.17, 8.88, 52.52], [0.0, 11.37, 52.19], [2.18, 5.26, 52.12], [2.18, 3.36, 50.24], [0.0, 9.46, 50.26], [2.17, 12.19, 49.67], [0.0, 6.01, 49.63], [2.18, 8.63, 49.2], [0.0, 2.55, 49.21], [0.0, 0.78, 47.25], [2.17, 6.95, 47.26], [0.0, 9.56, 46.77], [2.18, 3.41, 46.77], [-0.0, 6.04, 46.29], [2.18, 12.16, 46.27], [2.18, 10.41, 44.34], [0.0, 4.28, 44.35], [2.17, 6.89, 43.85], [0.0, 0.74, 43.85], [2.17, 3.37, 43.37], [0.0, 9.49, 43.36], [0.0, 7.74, 41.42], [2.17, 1.61, 41.44], [0.0, 4.22, 40.94], [2.18, 10.37, 40.94], [-0.0, 0.7, 40.46], [2.18, 6.82, 40.45], [2.18, 5.07, 38.51], [0.0, 11.24, 38.52], [2.17, 1.55, 38.03], [0.0, 7.7, 38.03], [2.17, 10.33, 37.55], [0.0, 4.15, 37.53], [0.0, 2.4, 35.71], [2.18, 8.54, 35.61], [0.0, 11.25, 35.0], [2.18, 5.01, 35.07], [4.35, 7.63, 34.63], [2.18, 1.45, 34.73], [2.17, 12.05, 31.5], [4.35, 5.77, 32.58], [2.17, 8.54, 32.31], [0.0, 2.37, 32.49], [2.17, 5.44, 31.38], [0.0, 10.88, 31.64]], "largest_force_eV_per_A": 0.047}, "notes_on_the_results": {"warnings": ["Alone, the slab of NbRuSb has states deep in its gap, as a face that isn't fully reconstructed does. Its bare levels, the dipole and the work may therefore be far from a real surface's, and so may the line-up where the crystals hardly bond.", "The joined cell has next to no gap in r²SCAN, so the offsets depend on how the states there are filled."]}, "run_times": ["structure search with the learned potential PET-MAD and D3 (114 atoms): 210 s on 16 vCPUs (AMD EPYC).", "r²SCAN+rVV10 potentials and edges of a bulk crystal in our DFT code, 2 runs (3 to 6 atoms): 7 to 8 s each on 16 vCPUs (AMD EPYC, Intel Xeon).", "HSE06 band edges of a bulk crystal in our DFT code, 2 runs (3 to 6 atoms): 8 to 9 s each on 16 vCPUs (AMD EPYC).", "r²SCAN+rVV10 relaxation of a slab in our DFT code, 3 runs (48 to 114 atoms): 78 to 418 s each on 16 vCPUs (Intel Xeon).", "r²SCAN+rVV10 single point of a slab in our DFT code, 3 runs (48 to 114 atoms): 36 to 235 s each on 16 vCPUs (AMD EPYC, Intel Xeon)."]}